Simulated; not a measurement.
{"series": "The (102)[010] symmetric tilt boundary in C11b crystals", "what_changes": "the crystal", "about": "These values are gathered from the members' own records, and the series may have further members that aren't given here. A pair of members is compared in the methods that have both. The methods disagree on it if two put it in opposite orders, each by more than any stated margin, and it's otherwise too close to tell if one is within that margin. Signs are counted likewise. A percentage is null where the mean size is within the margin. Agreement between methods doesn't show that they're right.", "quantities": [{"quantity": "the boundary's energy, in J/m²", "methods_and_checks": ["DFT at 0 K in the DFT code, on the lowest form that a search with potentials found, but for any that was set aside. r²SCAN relaxed it, and PBEsol and RPBE are single points, scaled to their own bulk volumes. The boundary has the crystal's own composition. The parted faces keep the boundary's repeat, with no larger reconstruction, and may keep part of the boundary. A larger repeat or a further search may find a weaker cut. Our energies of conducting compounds' boundaries have no lab check, as we found no usable measurement."], "members": [{"member": "MoSi2", "note": "Few or none of the search's random starts led straight to this form, so a lower one may well exist.", "r²SCAN": 2.026, "PBEsol": 2.128, "RPBE": 1.848}, {"member": "WSi2", "note": "Few or none of the search's random starts led straight to this form, so a lower one may well exist.", "r²SCAN": 1.955, "PBEsol": 2.029, "RPBE": 1.751}], "agreement": {"margin": 0.02, "all methods": {"on_each_member's_sign": {"agree": 2, "disagree": 0}, "on_each_pair's_order": {"agree": 1, "disagree": 0}}, "PBEsol against r²SCAN": {"on_each_member's_sign": {"agree": 2, "disagree": 0}, "on_each_pair's_order": {"agree": 1, "disagree": 0}, "mean_difference": 0.088, "mean_absolute_difference_as_percent_of_the_mean_size": 4.4, "mean_absolute_difference_in_changes_between_members_as_percent_of_their_mean_size": 39.4}, "RPBE against r²SCAN": {"on_each_member's_sign": {"agree": 2, "disagree": 0}, "on_each_pair's_order": {"agree": 1, "disagree": 0}, "mean_difference": -0.191, "mean_absolute_difference_as_percent_of_the_mean_size": 9.6, "mean_absolute_difference_in_changes_between_members_as_percent_of_their_mean_size": 36.6}}}, {"quantity": "the work of separation, in J/m²", "methods_and_checks": ["DFT at 0 K in the DFT code, on the lowest form that a search with potentials found, but for any that was set aside. r²SCAN relaxed it, and PBEsol and RPBE are single points, scaled to their own bulk volumes. The boundary has the crystal's own composition. The parted faces keep the boundary's repeat, with no larger reconstruction, and may keep part of the boundary. A larger repeat or a further search may find a weaker cut. Our energies of conducting compounds' boundaries have no lab check, as we found no usable measurement."], "members": [{"member": "MoSi2", "note": "Few or none of the search's random starts led straight to this form, so a lower one may well exist.", "r²SCAN": 2.83, "PBEsol": 3.05, "RPBE": 2.36}, {"member": "WSi2", "note": "Few or none of the search's random starts led straight to this form, so a lower one may well exist.", "r²SCAN": 3.05, "PBEsol": 3.24, "RPBE": 2.56}], "agreement": {"margin": 0.04, "all methods": {"on_each_member's_sign": {"agree": 2, "disagree": 0}, "on_each_pair's_order": {"agree": 1, "disagree": 0}}, "PBEsol against r²SCAN": {"on_each_member's_sign": {"agree": 2, "disagree": 0}, "on_each_pair's_order": {"agree": 1, "disagree": 0}, "mean_difference": 0.205, "mean_absolute_difference_as_percent_of_the_mean_size": 7.0, "mean_absolute_difference_in_changes_between_members_as_percent_of_their_mean_size": 13.6}, "RPBE against r²SCAN": {"on_each_member's_sign": {"agree": 2, "disagree": 0}, "on_each_pair's_order": {"agree": 1, "disagree": 0}, "mean_difference": -0.48, "mean_absolute_difference_as_percent_of_the_mean_size": 16.3, "mean_absolute_difference_in_changes_between_members_as_percent_of_their_mean_size": 9.1}}}, {"quantity": "the excess volume, in Å³/Å²", "methods_and_checks": ["DFT at 0 K in the DFT code, on the lowest form that a search with potentials found, but for any that was set aside. r²SCAN relaxed it, and PBEsol and RPBE are single points, scaled to their own bulk volumes. The boundary has the crystal's own composition. The parted faces keep the boundary's repeat, with no larger reconstruction, and may keep part of the boundary. A larger repeat or a further search may find a weaker cut. Our energies of conducting compounds' boundaries have no lab check, as we found no usable measurement."], "members": [{"member": "MoSi2", "note": "Few or none of the search's random starts led straight to this form, so a lower one may well exist.", "r²SCAN": 0.41}, {"member": "WSi2", "note": "Few or none of the search's random starts led straight to this form, so a lower one may well exist.", "r²SCAN": 0.4}]}]}